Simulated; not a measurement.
{"series": "added HX (2.0 per nm², or 1/3 for each (1×1) cell of the unreconstructed face), on GaN(10-10), with one OH on each top Ga and one H on each top N", "what_changes": "the halogen X", "about": "These values are gathered from the members' own records, and the series may have further members that aren't given here. A pair of members is compared in the methods that have both. The methods disagree on it if two put it in opposite orders, each by more than any stated margin, and it's otherwise too close to tell if one is within that margin. Signs are counted likewise. A percentage is null where the mean size is within the margin. Agreement between methods doesn't show that they're right.", "quantities": [{"quantity": "the mean energy of HX(g) → HX(surface, split or whole), in eV", "methods_and_checks": ["r²SCAN+rVV10, on the lowest structures that a search on learned potentials and DFT's relaxations found. A mean or a change counts from the starting surface. RPBE, rev-vdW-DF2 and HSE06 are single points on the r²SCAN+rVV10 structures and lattice, and of those only rev-vdW-DF2 has dispersion. The cell keeps the untreated lattice, so a modified layer can be strained. Energies have no zero-point, thermal or spin–orbit terms, and none is a barrier. These values haven't been checked against measurements."], "members": [{"member": "F", "note": "Back bonds broken in the cell: 6 (6 of them to the starting surface's bridging OH, NHₓ or F). Added atoms that lie beneath a neighbour, other than H on N, O or a halogen: 0. Still whole: 0 of the 2 HF. New bonds among the surface's own atoms: 1 Ga–N. Formed, and still on the surface: 2 NH₃ (1 bonded to an atom of the surface).", "r²SCAN+rVV10": -1.39, "RPBE": -0.86, "rev-vdW-DF2": -1.2, "HSE06": -1.05}, {"member": "Cl", "note": "Back bonds broken in the cell: 6 (6 of them to the starting surface's bridging OH, NHₓ or F). Added atoms that lie beneath a neighbour, other than H on N, O or a halogen: 0. Still whole: 0 of the 2 HCl. New bonds among the surface's own atoms: 1 Ga–N. Formed, and still on the surface: 2 NH₃ (1 bonded to an atom of the surface).", "r²SCAN+rVV10": -1.54, "RPBE": -1.0, "rev-vdW-DF2": -1.4, "HSE06": -1.25}], "agreement": {"margin": 0.03, "all methods": {"on_each_member's_sign": {"agree": 2, "disagree": 0}, "on_each_pair's_order": {"agree": 1, "disagree": 0}}, "RPBE against r²SCAN+rVV10": {"on_each_member's_sign": {"agree": 2, "disagree": 0}, "on_each_pair's_order": {"agree": 1, "disagree": 0}, "mean_difference": 0.535, "mean_absolute_difference_as_percent_of_the_mean_size": 36.5, "mean_absolute_difference_in_changes_between_members_as_percent_of_their_mean_size": 6.7}, "rev-vdW-DF2 against r²SCAN+rVV10": {"on_each_member's_sign": {"agree": 2, "disagree": 0}, "on_each_pair's_order": {"agree": 1, "disagree": 0}, "mean_difference": 0.165, "mean_absolute_difference_as_percent_of_the_mean_size": 11.3, "mean_absolute_difference_in_changes_between_members_as_percent_of_their_mean_size": 33.3}, "HSE06 against r²SCAN+rVV10": {"on_each_member's_sign": {"agree": 2, "disagree": 0}, "on_each_pair's_order": {"agree": 1, "disagree": 0}, "mean_difference": 0.315, "mean_absolute_difference_as_percent_of_the_mean_size": 21.5, "mean_absolute_difference_in_changes_between_members_as_percent_of_their_mean_size": 33.3}}}, {"quantity": "the rise of the vacuum level over the slab's inside, in eV", "methods_and_checks": ["r²SCAN+rVV10, on the lowest structures that a search on learned potentials and DFT's relaxations found. A mean or a change counts from the starting surface. RPBE, rev-vdW-DF2 and HSE06 are single points on the r²SCAN+rVV10 structures and lattice, and of those only rev-vdW-DF2 has dispersion. The cell keeps the untreated lattice, so a modified layer can be strained. Energies have no zero-point, thermal or spin–orbit terms, and none is a barrier. These values haven't been checked against measurements. A rebuilt layer's shift of levels depends on the structure that its search ended in, which all the methods share. In 76 such layers a second search moved it by a mean 22% (0.24 eV) in r²SCAN+rVV10, and by up to 2 eV, with a change of sign. It moved 78 plain overlayers' shifts by a mean 4%, and seven of those by 0.05 to 0.5 eV."], "members": [{"member": "F", "r²SCAN+rVV10": -0.49, "RPBE": -0.48, "rev-vdW-DF2": -0.47, "HSE06": -0.49}, {"member": "Cl", "r²SCAN+rVV10": 0.56, "RPBE": 0.55, "rev-vdW-DF2": 0.53, "HSE06": 0.59}], "agreement": {"margin": 0.03, "all methods": {"on_each_member's_sign": {"agree": 2, "disagree": 0}, "on_each_pair's_order": {"agree": 1, "disagree": 0}}, "RPBE against r²SCAN+rVV10": {"on_each_member's_sign": {"agree": 2, "disagree": 0}, "on_each_pair's_order": {"agree": 1, "disagree": 0}, "mean_difference": 0.0, "mean_absolute_difference_as_percent_of_the_mean_size": 1.9, "mean_absolute_difference_in_changes_between_members_as_percent_of_their_mean_size": 1.9}, "rev-vdW-DF2 against r²SCAN+rVV10": {"on_each_member's_sign": {"agree": 2, "disagree": 0}, "on_each_pair's_order": {"agree": 1, "disagree": 0}, "mean_difference": -0.005, "mean_absolute_difference_as_percent_of_the_mean_size": 4.8, "mean_absolute_difference_in_changes_between_members_as_percent_of_their_mean_size": 4.8}, "HSE06 against r²SCAN+rVV10": {"on_each_member's_sign": {"agree": 2, "disagree": 0}, "on_each_pair's_order": {"agree": 1, "disagree": 0}, "mean_difference": 0.015, "mean_absolute_difference_as_percent_of_the_mean_size": 2.9, "mean_absolute_difference_in_changes_between_members_as_percent_of_their_mean_size": 2.9}}}, {"quantity": "the energy to take off NH₃(g), in eV", "methods_and_checks": ["r²SCAN+rVV10. Each value is one local removal from the lowest structure that a search found, with ligands from within 5 Å. What stays behind was only relaxed, so a value is an upper bound, and can jump by several eV between members with the atom that was within reach and how well its hole heals. All the methods share those structures, so their agreement doesn't make such a jump a trend in etching. None has been checked against a measurement. RPBE, rev-vdW-DF2 and HSE06 are single points on the r²SCAN+rVV10 structures and lattice, and of those only rev-vdW-DF2 has dispersion. The cell keeps the untreated lattice, so a modified layer can be strained. Energies have no zero-point, thermal or spin–orbit terms, and none is a barrier."], "members": [{"member": "F", "note": "Bonds cut: none. It had 3 of its 3 ligands already.", "r²SCAN+rVV10": 0.94, "RPBE": 0.42, "rev-vdW-DF2": 0.87, "HSE06": 0.67}, {"member": "Cl", "note": "Bonds cut: none. It had 3 of its 3 ligands already.", "r²SCAN+rVV10": 0.78, "RPBE": 0.35, "rev-vdW-DF2": 0.73, "HSE06": 0.57}], "agreement": {"margin": 0.03, "all methods": {"on_each_member's_sign": {"agree": 2, "disagree": 0}, "on_each_pair's_order": {"agree": 1, "disagree": 0}}, "RPBE against r²SCAN+rVV10": {"on_each_member's_sign": {"agree": 2, "disagree": 0}, "on_each_pair's_order": {"agree": 1, "disagree": 0}, "mean_difference": -0.475, "mean_absolute_difference_as_percent_of_the_mean_size": 55.2, "mean_absolute_difference_in_changes_between_members_as_percent_of_their_mean_size": 56.3}, "rev-vdW-DF2 against r²SCAN+rVV10": {"on_each_member's_sign": {"agree": 2, "disagree": 0}, "on_each_pair's_order": {"agree": 1, "disagree": 0}, "mean_difference": -0.06, "mean_absolute_difference_as_percent_of_the_mean_size": 7.0, "mean_absolute_difference_in_changes_between_members_as_percent_of_their_mean_size": 12.5}, "HSE06 against r²SCAN+rVV10": {"on_each_member's_sign": {"agree": 2, "disagree": 0}, "on_each_pair's_order": {"agree": 1, "disagree": 0}, "mean_difference": -0.24, "mean_absolute_difference_as_percent_of_the_mean_size": 27.9, "mean_absolute_difference_in_changes_between_members_as_percent_of_their_mean_size": 37.5}}}]}